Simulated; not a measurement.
{"series": "Adsorption of single atoms on diamond(111), with one H on each top C atom", "what_changes": "the element", "about": "These values are gathered from the members' own records, and the series may have further members that aren't given here. A pair of members is compared in the methods that have both. The methods disagree on it if two put it in opposite orders, each by more than any stated margin, and it's otherwise too close to tell if one is within that margin. Signs are counted likewise. A percentage is null where the mean size is within the margin. Agreement between methods doesn't show that they're right.", "quantities": [{"quantity": "adsorption energy, in eV", "methods_and_checks": ["Plane-wave PAW DFT, with one adsorbate in a periodic slab's cell. A learned potential proposed the poses, r²SCAN+rVV10 relaxed the best, and the other functionals took its lowest structure, which they relaxed again on metals and left as it was elsewhere, so another form may be lower in them. Each value is for the lowest structure found in which the adsorbate stays whole, counted from the clean slab and the free adsorbate, and is negative for binding. A member that reacted in every start, or in effect in its lowest structure, is missing. Reactions weren't searched for and no barrier was calculated, so a member with no remark on a lower product may be only metastable too. Members can also differ in their cell, as each one's coverage shows, and unlike surfaces in their slab's thickness and in how fully they're ended."], "members": [{"member": "H", "note": "1.1 per nm²; no bond to the surface; its class is unchecked against measurements", "r²SCAN+rVV10": -0.12, "rev-vdW-DF2": -0.14, "RPBE-D3": -0.04, "HSE06-D3": 0.01, "ωB97M-V": 0.1}, {"member": "N", "note": "1.1 per nm²; no bond to the surface; the search also met a lower product of a reaction, at -2.82 eV in r²SCAN+rVV10; its class is unchecked against measurements", "r²SCAN+rVV10": -0.1, "rev-vdW-DF2": -0.12, "RPBE-D3": -0.12, "HSE06-D3": -0.08, "ωB97M-V": -0.08}, {"member": "O", "note": "1.1 per nm²; no bond to the surface; the search also met a lower product of a reaction, at -4.49 eV in r²SCAN+rVV10; its class is unchecked against measurements; its own record has a doubt", "r²SCAN+rVV10": -0.42, "rev-vdW-DF2": -0.64, "RPBE-D3": -0.6, "HSE06-D3": -0.13}, {"member": "F", "note": "1.1 per nm²; no bond to the surface; the search also met a lower product of a reaction, at -2.10 eV in r²SCAN+rVV10; its class is unchecked against measurements; its own record has a doubt", "r²SCAN+rVV10": -1.55, "rev-vdW-DF2": -1.92, "RPBE-D3": -1.82, "HSE06-D3": -0.9}, {"member": "Cl", "note": "1.1 per nm²; no bond to the surface; its class is unchecked against measurements; its own record has a doubt", "r²SCAN+rVV10": -1.21, "rev-vdW-DF2": -1.3, "RPBE-D3": -1.33, "HSE06-D3": -0.79}], "agreement": {"margin": 0.05, "all methods": {"on_each_member's_sign": {"agree": 4, "disagree": 1}, "on_each_pair's_order": {"agree": 8, "disagree": 0, "too_close_to_tell": 2}}, "rev-vdW-DF2 against r²SCAN+rVV10": {"on_each_member's_sign": {"agree": 5, "disagree": 0}, "on_each_pair's_order": {"agree": 9, "disagree": 0, "too_close_to_tell": 1}, "mean_difference": -0.144, "mean_absolute_difference_as_percent_of_the_mean_size": 21.2, "mean_absolute_difference_in_changes_between_members_as_percent_of_their_mean_size": 22.6}, "RPBE-D3 against r²SCAN+rVV10": {"on_each_member's_sign": {"agree": 4, "disagree": 0, "too_close_to_tell": 1}, "on_each_pair's_order": {"agree": 9, "disagree": 0, "too_close_to_tell": 1}, "mean_difference": -0.102, "mean_absolute_difference_as_percent_of_the_mean_size": 19.7, "mean_absolute_difference_in_changes_between_members_as_percent_of_their_mean_size": 21.6}, "HSE06-D3 against r²SCAN+rVV10": {"on_each_member's_sign": {"agree": 4, "disagree": 0, "too_close_to_tell": 1}, "on_each_pair's_order": {"agree": 8, "disagree": 0, "too_close_to_tell": 2}, "mean_difference": 0.302, "mean_absolute_difference_as_percent_of_the_mean_size": 44.4, "mean_absolute_difference_in_changes_between_members_as_percent_of_their_mean_size": 38.8}, "ωB97M-V against r²SCAN+rVV10": {"on_each_member's_sign": {"agree": 1, "disagree": 1}, "on_each_pair's_order": {"agree": 0, "disagree": 0, "too_close_to_tell": 1}, "mean_difference": 0.12, "mean_absolute_difference_as_percent_of_the_mean_size": 109.1, "mean_absolute_difference_in_changes_between_members_as_percent_of_their_mean_size": null}}}]}